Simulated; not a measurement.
{"formula": "YInS3", "space_group": "Ama2", "property": "infrared spectrum", "method": {"name": "r²SCAN+rVV10, from the harmonic vibrations at Γ and the Born charges, with the response to a field in r²SCAN", "program": "dft", "known_error": "In our tests of r²SCAN on 200 measured infrared and Raman lines of 41 crystals, half of the frequencies were within 1.6% and nine in ten within 7%, soft ones worst, but no intensity was compared with a measurement."}, "notes": ["By symmetry, the optical modes are 5A2, seen in Raman spectra alone; and 9A1 + 4B1 + 9B2, seen in both Raman and infrared spectra.", "Only a few kinds of bond are examined in naming a mode's motion, so it may also stretch others.", "The lines are at their harmonic, transverse frequencies. Stability away from Γ wasn't calculated. Intensities are areas, averaged over directions and for a mole of the formula as it's written. A relative one has the largest as 100, and is null where symmetry forbids the line. Brackets give the direction of the field that is absorbed. Only the main shares of the kinetic energy are given.", "The remaining notes are on the crystal's structure and ground state.", "The gap in r²SCAN+rVV10 is typically 20 to 30% too narrow, by our tests."], "caution": "Some of these results are doubtful; see the notes after them.", "values": {"infrared_active_lines": 22, "strongest_line_cm-1": 231, "its_intensity_km_per_mol": 381, "total_intensity_km_per_mol": 2011, "highest_polar_longitudinal_frequency_cm-1": 388, "lines": [{"frequency_cm-1": 43, "symmetry": "A2", "relative_intensity": null, "raman_active": true, "kinetic_energy": "In 40%, Y 33%, S 27%"}, {"frequency_cm-1": 46, "symmetry": "B2 (∥ b)", "relative_intensity": 0, "raman_active": true, "kinetic_energy": "In 56%, S 31%"}, {"frequency_cm-1": 54, "symmetry": "A1 (∥ c)", "relative_intensity": 0, "raman_active": true, "kinetic_energy": "In 76%, S 20%"}, {"frequency_cm-1": 72, "symmetry": "B2 (∥ b)", "relative_intensity": 1, "raman_active": true, "kinetic_energy": "In 42%, Y 34%, S 24%"}, {"frequency_cm-1": 75, "symmetry": "B1 (∥ a)", "relative_intensity": 0, "raman_active": true, "kinetic_energy": "In 44%, Y 35%, S 21%"}, {"frequency_cm-1": 76, "symmetry": "A2", "relative_intensity": null, "raman_active": true, "kinetic_energy": "In 44%, Y 36%, S 20%"}, {"frequency_cm-1": 99, "symmetry": "A1 (∥ c)", "relative_intensity": 0, "raman_active": true, "kinetic_energy": "S 55%, Y 30%, In 15%"}, {"frequency_cm-1": 117, "symmetry": "A1 (∥ c)", "relative_intensity": 0, "raman_active": true, "kinetic_energy": "Y 69%, S 19%"}, {"frequency_cm-1": 146, "symmetry": "B2 (∥ b)", "relative_intensity": 2, "raman_active": true, "kinetic_energy": "S 57%, Y 38%"}, {"frequency_cm-1": 186, "symmetry": "B1 (∥ a)", "relative_intensity": 63, "raman_active": true, "kinetic_energy": "S 85%"}, {"frequency_cm-1": 192, "symmetry": "A2", "relative_intensity": null, "raman_active": true, "kinetic_energy": "S 91%"}, {"frequency_cm-1": 199, "symmetry": "A1 (∥ c)", "relative_intensity": 58, "raman_active": true, "kinetic_energy": "S 69%, Y 30%"}, {"frequency_cm-1": 205, "symmetry": "B2 (∥ b)", "relative_intensity": 1, "raman_active": true, "kinetic_energy": "Y 52%, S 46%"}, {"frequency_cm-1": 214, "symmetry": "A1 (∥ c)", "relative_intensity": 28, "raman_active": true, "kinetic_energy": "S 88%"}, {"frequency_cm-1": 229, "symmetry": "B2 (∥ b)", "relative_intensity": 22, "raman_active": true, "kinetic_energy": "S 68%, Y 19%"}, {"frequency_cm-1": 231, "symmetry": "B1 (∥ a)", "relative_intensity": 100, "raman_active": true, "kinetic_energy": "S 78%, Y 21%"}, {"frequency_cm-1": 232, "symmetry": "A2", "relative_intensity": null, "raman_active": true, "kinetic_energy": "S 77%, Y 23%"}, {"frequency_cm-1": 234, "symmetry": "B2 (∥ b)", "relative_intensity": 6, "raman_active": true, "kinetic_energy": "S 87%", "motion": "stretches In–S"}, {"frequency_cm-1": 248, "symmetry": "A1 (∥ c)", "relative_intensity": 65, "raman_active": true, "kinetic_energy": "S 59%, In 23%, Y 18%"}, {"frequency_cm-1": 273, "symmetry": "B2 (∥ b)", "relative_intensity": 10, "raman_active": true, "kinetic_energy": "S 77%, In 20%", "motion": "stretches In–S"}, {"frequency_cm-1": 289, "symmetry": "A1 (∥ c)", "relative_intensity": 0, "raman_active": true, "kinetic_energy": "S 84%", "motion": "stretches In–S"}, {"frequency_cm-1": 303, "symmetry": "A1 (∥ c)", "relative_intensity": 18, "raman_active": true, "kinetic_energy": "S 87%"}, {"frequency_cm-1": 304, "symmetry": "B1 (∥ a)", "relative_intensity": 50, "raman_active": true, "kinetic_energy": "S 84%, In 16%", "motion": "stretches In–S"}, {"frequency_cm-1": 314, "symmetry": "A2", "relative_intensity": null, "raman_active": true, "kinetic_energy": "S 85%", "motion": "stretches In–S"}, {"frequency_cm-1": 320, "symmetry": "B2 (∥ b)", "relative_intensity": 51, "raman_active": true, "kinetic_energy": "S 88%"}, {"frequency_cm-1": 355, "symmetry": "A1 (∥ c)", "relative_intensity": 51, "raman_active": true, "kinetic_energy": "S 88%", "motion": "stretches In–S"}, {"frequency_cm-1": 357, "symmetry": "B2 (∥ b)", "relative_intensity": 0, "raman_active": true, "kinetic_energy": "S 90%", "motion": "stretches In–S"}]}, "structure": {"cell": {"a": 4.044, "b": 20.574, "c": 6.527}, "sites": [["Y", "4b", 0.25, 0.1706, 0], ["In", "4b", 0.25, 0.3838, 0.0576], ["S", "4b", 0.25, 0.0697, 0.7198], ["S", "4b", 0.25, 0.2763, 0.2554], ["S", "4b", 0.25, 0.3911, 0.6892]], "relaxed_in": "r²SCAN+rVV10", "starting_structure": "a guess, made by putting other elements into a known structure and scaling its cell"}, "ground_state": {"method": "r²SCAN+rVV10", "program": "dft", "energy_above_hull_meV_per_atom": 71, "magnetic_order": "none"}, "notes_on_the_results": {"notes": ["The Born charges, as means over directions and each element's atoms, are 3.60 for Y, 2.75 for In and −2.12 for S. A line's dipole needn't follow from the mean Born charges, since their principal values run from 2.51 to 4.20 for Y, from 1.99 to 3.18 for In and from −3.07 to −0.86 for S.", "In this method a strain lowers the structure's energy, so it is mechanically unstable, and these values are for it undistorted."]}, "run_times": {"this_property": ["r²SCAN+rVV10 finite-difference Γ-point phonons with their ground state (10 atoms, 60 k-points): 98 s on 16 vCPUs (Intel Xeon).", "r²SCAN DFPT permittivity and Born charges with their ground state (10 atoms, 60 k-points, further k-points of its own for the field's response): 17 s on 16 vCPUs (Intel Xeon).", "Together these used 31 vCPU-minutes."]}}